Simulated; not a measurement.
{"series": "The 180° wall on (11-20), the Y wall, in LiNbO₃ alloyed with Na, in arrangement 1", "what_changes": "the share of its Li that is replaced", "about": "These values are gathered from the members' own records, and the series may have further members that aren't given here. A pair of members is compared in the methods that have both. The methods disagree on it if two put it in opposite orders, each by more than any stated margin, and it's otherwise too close to tell if one is within that margin. Signs are counted likewise. A percentage is null where the mean size is within the margin. Agreement between methods doesn't show that they're right.", "quantities": [{"quantity": "the wall's energy, in mJ/m²", "methods_and_checks": ["Plane-wave PAW DFT at 0 K in the DFT code. The structures are r²SCAN+rVV10's, and the other methods are single points on those, scaled to their own lattices. No directly measured wall energy was found to check these against."], "members": [{"member": "9.1%", "r²SCAN+rVV10": 169.0, "r²SCAN": 170.0, "PBEsol": 137.0, "LDA": 118.0, "HSE06": 172.0}, {"member": "15.9%", "r²SCAN+rVV10": 161.0, "r²SCAN": 163.0, "PBEsol": 130.0, "LDA": 111.0, "HSE06": 165.0}], "agreement": {"margin": 10.0, "all methods": {"on_each_member's_sign": {"agree": 2, "disagree": 0}, "on_each_pair's_order": {"agree": 0, "disagree": 0, "too_close_to_tell": 1}}, "r²SCAN against r²SCAN+rVV10": {"on_each_member's_sign": {"agree": 2, "disagree": 0}, "on_each_pair's_order": {"agree": 0, "disagree": 0, "too_close_to_tell": 1}, "mean_difference": 1.5, "mean_absolute_difference_as_percent_of_the_mean_size": 0.9, "mean_absolute_difference_in_changes_between_members_as_percent_of_their_mean_size": null}, "PBEsol against r²SCAN+rVV10": {"on_each_member's_sign": {"agree": 2, "disagree": 0}, "on_each_pair's_order": {"agree": 0, "disagree": 0, "too_close_to_tell": 1}, "mean_difference": -31.5, "mean_absolute_difference_as_percent_of_the_mean_size": 19.1, "mean_absolute_difference_in_changes_between_members_as_percent_of_their_mean_size": null}, "LDA against r²SCAN+rVV10": {"on_each_member's_sign": {"agree": 2, "disagree": 0}, "on_each_pair's_order": {"agree": 0, "disagree": 0, "too_close_to_tell": 1}, "mean_difference": -50.5, "mean_absolute_difference_as_percent_of_the_mean_size": 30.6, "mean_absolute_difference_in_changes_between_members_as_percent_of_their_mean_size": null}, "HSE06 against r²SCAN+rVV10": {"on_each_member's_sign": {"agree": 2, "disagree": 0}, "on_each_pair's_order": {"agree": 0, "disagree": 0, "too_close_to_tell": 1}, "mean_difference": 3.5, "mean_absolute_difference_as_percent_of_the_mean_size": 2.1, "mean_absolute_difference_in_changes_between_members_as_percent_of_their_mean_size": null}}}, {"quantity": "the mean barrier to one step of the wall, in mJ/m²", "methods_and_checks": ["Plane-wave PAW DFT at 0 K in the DFT code. The structures are r²SCAN+rVV10's, and the other methods are single points on those, scaled to their own lattices. These barriers are for a periodic cell, and none has been checked against a measurement. In AlN eight defects' effects on one changed by 100% of their mean size, on average, in a cell of twice the area."], "members": [{"member": "9.1%", "r²SCAN+rVV10": 30.0, "r²SCAN": 29.0, "PBEsol": 24.0, "LDA": 26.0, "HSE06": 27.0}, {"member": "15.9%", "r²SCAN+rVV10": 32.0, "r²SCAN": 31.0, "PBEsol": 26.0, "LDA": 28.0, "HSE06": 30.0}], "agreement": {"margin": 10.0, "all methods": {"on_each_member's_sign": {"agree": 2, "disagree": 0}, "on_each_pair's_order": {"agree": 0, "disagree": 0, "too_close_to_tell": 1}}, "r²SCAN against r²SCAN+rVV10": {"on_each_member's_sign": {"agree": 2, "disagree": 0}, "on_each_pair's_order": {"agree": 0, "disagree": 0, "too_close_to_tell": 1}, "mean_difference": -1.0, "mean_absolute_difference_as_percent_of_the_mean_size": 3.2, "mean_absolute_difference_in_changes_between_members_as_percent_of_their_mean_size": null}, "PBEsol against r²SCAN+rVV10": {"on_each_member's_sign": {"agree": 2, "disagree": 0}, "on_each_pair's_order": {"agree": 0, "disagree": 0, "too_close_to_tell": 1}, "mean_difference": -6.0, "mean_absolute_difference_as_percent_of_the_mean_size": 19.4, "mean_absolute_difference_in_changes_between_members_as_percent_of_their_mean_size": null}, "LDA against r²SCAN+rVV10": {"on_each_member's_sign": {"agree": 2, "disagree": 0}, "on_each_pair's_order": {"agree": 0, "disagree": 0, "too_close_to_tell": 1}, "mean_difference": -4.0, "mean_absolute_difference_as_percent_of_the_mean_size": 12.9, "mean_absolute_difference_in_changes_between_members_as_percent_of_their_mean_size": null}, "HSE06 against r²SCAN+rVV10": {"on_each_member's_sign": {"agree": 2, "disagree": 0}, "on_each_pair's_order": {"agree": 0, "disagree": 0, "too_close_to_tell": 1}, "mean_difference": -2.5, "mean_absolute_difference_as_percent_of_the_mean_size": 8.1, "mean_absolute_difference_in_changes_between_members_as_percent_of_their_mean_size": null}}}]}